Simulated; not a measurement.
{"property": "how strain changes a point defect's energies", "host": "silicon", "formula": "Si", "defect": "In on a site of Si paired with S on a site of Si", "symbol": "In_Si–S_Si", "method": "Plane-wave PAW DFT, in a supercell of 256 sites with one k-point away from Γ, Gaussian smearing of 0.01 eV and no symmetry, at 0 K and without vibrations, dispersion or spin–orbit coupling. Each charge starts from its own lowest site, structure and spin, which a search of many sites, rebonded shapes and random moves had found in r²SCAN and HSE06, without strain and with an older build. HSE06 relaxed the atoms to 0.005 eV/Å without strain, and to 0.01 at each strain of the series. DD-r²SCAN and r²SCAN each moved the atoms again, without strain. Each method has its own lattice and elastic constants, and its cutoff's middle is 390 eV in HSE06, 450 eV in DD-r²SCAN and 450 eV in r²SCAN. DD-r²SCAN is a dielectric-dependent global hybrid on r²SCAN, whose 8.5% of exact exchange is the inverse of r²SCAN's optical permittivity. G₀W₀ gives only the slope of the host's gap, on r²SCAN's orbitals and lattice and among 6×6×6 k-points, and warned that its gap or screening isn't converged. Each relaxed cell was searched for lower electronic states, with an open shell's net spin held. A strained one starts from the unstrained structure and magnetic order, so another form may come lower under strain. Dipoles come from the stress less the perfect supercell's, averaged over the defect's own symmetry. Charged formation energies have Kumagai and Oba's correction, with r²SCAN's static permittivity and its slope in the strain. Their dipoles take the band edge's own slope, in place of the program's estimated offset.", "known_error": "Against measurements, and as a share of their mean size, HSE06 missed the volumes of 12 dopants in Si, Ge, GaAs and diamond by 20% on average, the pressure shifts of 16 levels in Si, Ge, GaAs and InP by 19%, and the traceless dipoles of 6 defects in Si and diamond by 26%, with every clear sign right. Most of those levels' shifts are largely the band's own. No other host was checked, and so no oxide or nitride.", "definitions": "Strain and stress are positive in tension. The conventional cell's a lies along x and its b in the plane of x and y, and tensors are listed as xx, yy, zz, yz, xz and xy. The elastic dipole is minus the formation energy's slope in the strain, with the atoms' chemical potentials fixed. The relaxation volume is that energy's slope in the pressure, where 1 Å³ is 6.24 meV/GPa. It's the crystal's change of volume at a fixed number of sites. An atom's listed neighbours are only its nearest, and may leave out bonds that are over about a tenth longer. A charged defect's values depend on where its electrons go, and have the Fermi level tied to the valence band's top unless they name the conduction band. Where a strain splits either edge, dipoles and slopes take its mean, while the series takes the highest valence state and the lowest conduction one. Under biaxial strain the crystal is a film on the named plane with a free face, and under uniaxial stress a bar along the named direction with free sides, both by linear elasticity. Slopes are for the printed orientation under each equivalent plane or direction. The series takes at each sign the one that lowers the energy most, as if the defect could turn. Each charge is oriented and turned by itself, so the difference of two charges' printed slopes needn't be a level's.", "notes": [], "host_crystal": {"space_group": "Fd-3m", "a_b_c_Å": {"HSE06": [5.439, 5.439, 5.439], "DD-r²SCAN": [5.438, 5.438, 5.438], "r²SCAN": [5.444, 5.444, 5.444]}, "volume_per_atom_Å3": {"HSE06": 20.11, "DD-r²SCAN": 20.1, "r²SCAN": 20.17}, "bulk_modulus_GPa": {"HSE06": 98, "DD-r²SCAN": 99, "r²SCAN": 97}, "elastic_constants_in_HSE06_GPa": {"C11": 169, "C12": 63, "C44": 81}, "band_gap_eV": {"HSE06": 1.14, "DD-r²SCAN": 1.13, "r²SCAN": 0.77}, "gap_under_pressure_meV_per_GPa": {"HSE06": -17.8, "DD-r²SCAN": -17.0, "r²SCAN": -17.7, "G₀W₀": -15.4}, "dipole_to_add_per_unit_charge_for_the_conduction_band_in_HSE06_eV": [-1.7, -1.7, -1.7, 0.0, 0.0, 0.0]}, "states": [{"charge": 1, "net_spin_μB": 0, "structure_in_HSE06": {"point_group_within_0.04_Å": "3m", "in_words": "One S has 3 Si at 2.35 Å and 1 In at 2.73 Å, and lies 0.22 Å from a site of Si, which in the perfect crystal has 4 neighbours at a mean 2.35 Å. One In has 3 Si at 2.51 Å and 1 S at 2.73 Å, and lies 0.15 Å from a site of Si, which in the perfect crystal has 4 neighbours at a mean 2.35 Å.", "nearest_atoms_Å": ["In -0.79 0.79 0.79", "S 0.79 -0.79 -0.79", "Si -0.70 -2.07 -2.07", "Si 2.07 0.70 -2.07", "Si 2.07 -2.07 0.70", "Si 0.80 2.16 2.16", "Si -2.16 2.16 -0.80", "Si -2.16 -0.80 2.16"]}, "Bader_charges_and_volumes_in_HSE06": "S -1.31 e and 26.3 Å³; In +0.44 e and 23.5 Å³", "elastic_dipole_eV": {"HSE06": [6.4, 6.4, 6.4, -0.2, 0.2, 0.2], "DD-r²SCAN": [6.5, 6.5, 6.5, -0.2, 0.2, 0.2], "r²SCAN": [6.5, 6.5, 6.5, -0.3, 0.3, 0.3]}, "relaxation_volume_Å3": {"HSE06": 10.5, "DD-r²SCAN": 10.5, "r²SCAN": 10.7}, "relaxation_volume_with_the_Fermi_level_at_the_conduction_band_Å3": {"HSE06": 7.7, "DD-r²SCAN": 7.8, "r²SCAN": 7.9}, "slopes_of_the_formation_energy": {"meV_per_%_of_biaxial_strain": {"(0 0 1), (0 1 0), (1 0 0)": {"HSE06": -81, "DD-r²SCAN": -82, "r²SCAN": -82}}, "meV_per_%_of_strain_under_uniaxial_stress": {"[1 1 0], [1 0 1], [0 1 -1]": {"HSE06": -40, "DD-r²SCAN": -41, "r²SCAN": -41}, "[1 -1 0], [1 0 -1], [0 1 1]": {"HSE06": -36, "DD-r²SCAN": -36, "r²SCAN": -36}}}}, {"charge": 0, "net_spin_μB": 1, "structure_in_HSE06": {"point_group_within_0.04_Å": "3m", "in_words": "One S has 3 Si at 2.38 Å and 1 In at 2.68 Å, and lies 0.26 Å from a site of Si, which in the perfect crystal has 4 neighbours at a mean 2.35 Å. One In has 3 Si at 2.51 Å and 1 S at 2.68 Å, and lies on a site of Si, which in the perfect crystal has 4 neighbours at a mean 2.35 Å. The largest moments, in μB, are 0.11 on Si, 0.11 on Si and 0.10 on Si.", "nearest_atoms_Å": ["S -0.77 -0.77 0.77", "In 0.77 0.77 -0.77", "Si -2.05 -2.05 -0.78", "Si 0.78 -2.05 2.05", "Si -2.05 0.78 2.05", "Si 2.18 -0.76 -2.18", "Si -0.76 2.18 -2.18", "Si 2.18 2.18 0.76"]}, "Bader_charges_and_volumes_in_HSE06": "S -1.22 e and 26.0 Å³; In +0.46 e and 23.3 Å³", "elastic_dipole_eV": {"HSE06": [6.0, 6.0, 6.0, 1.6, 1.6, -1.6], "DD-r²SCAN": [6.1, 6.1, 6.1, 1.7, 1.7, -1.7], "r²SCAN": [6.0, 6.0, 6.0, 1.7, 1.7, -1.7]}, "relaxation_volume_Å3": {"HSE06": 9.8, "DD-r²SCAN": 9.9, "r²SCAN": 10.0}, "slopes_of_the_formation_energy": {"meV_per_%_of_biaxial_strain": {"(0 0 1), (0 1 0), (1 0 0)": {"HSE06": -76, "DD-r²SCAN": -78, "r²SCAN": -76}}, "meV_per_%_of_strain_under_uniaxial_stress": {"[1 1 0], [1 0 -1], [0 1 -1]": {"HSE06": -18, "DD-r²SCAN": -18, "r²SCAN": -18}, "[1 -1 0], [0 1 1], [1 0 1]": {"HSE06": -52, "DD-r²SCAN": -55, "r²SCAN": -54}}}}], "levels": [{"transition": "(+1/0)", "above_the_valence_band_eV": {"HSE06": 0.94, "DD-r²SCAN": 0.85, "r²SCAN": 0.61}, "growth_of_its_distance_from_the_valence_band_meV_per_GPa": {"HSE06": -4, "DD-r²SCAN": -3, "r²SCAN": -5}, "growth_of_its_distance_from_the_conduction_band_meV_per_GPa": {"HSE06": -13, "DD-r²SCAN": -14, "r²SCAN": -13}}], "agreement_of_the_methods": "Each of the defect's volumes and slopes has 3 methods. Of the 11 that aren't close to zero, they agree on every sign, and their range is a median 2% of the largest size. They agree on the order of the charges' volumes.", "series_in_HSE06": {"hydrostatic_pressure": {"volume_change_%": [-1.5, 0.0, 1.5], "pressure_GPa": [1.52, 0.0, -1.42], "band_gap_eV": [1.109, 1.136, 1.162], "charge_+1": {"change_in_formation_energy_meV": [97, 0, -97], "the_same_at_the_conduction_band_meV": [70, 0, -71], "mean_distance_from_S_to_its_3_nearest_Si_Å": [2.332, 2.347, 2.361], "mean_distance_from_In_to_its_3_nearest_Si_Å": [2.498, 2.508, 2.519]}, "charge_0": {"change_in_formation_energy_meV": [90, 0, -91], "mean_distance_from_S_to_its_3_nearest_Si_Å": [2.366, 2.38, 2.395], "mean_distance_from_In_to_its_3_nearest_Si_Å": [2.502, 2.513, 2.524]}, "(+1/0)_above_the_valence_band_eV": [0.931, 0.938, 0.944]}, "biaxial_strain_on_(0 0 1)_unless_another_is_named": {"strain_%": [-2.0, -1.0, 0.0, 1.0, 2.0], "stress_GPa": [-3.92, -1.9, 0.0, 1.8, 3.49], "volume_change_per_unit_strain": 1.26, "band_gap_eV": [0.89, 1.015, 1.136, 0.965, 0.799], "rise_of_the_valence_top_beyond_its_mean_slope_meV": [97, 46, 0, 86, 169], "what_spin–orbit_coupling_would_add_to_that_rise_meV": [0, 0, 0, -14, -16], "charge_+1": {"change_in_formation_energy_meV": [242, 123, 0, 0, -10], "the_same_at_the_conduction_band_meV": [-4, 2, 0, -171, -347], "mean_distance_from_S_to_its_3_nearest_Si_Å": [2.324, 2.335, 2.347, 2.359, 2.37], "mean_distance_from_In_to_its_3_nearest_Si_Å": [2.492, 2.5, 2.508, 2.517, 2.526]}, "charge_0": {"change_in_formation_energy_meV": [89, 58, 0, -93, -215], "mean_distance_from_S_to_its_3_nearest_Si_Å": [2.358, 2.368, 2.38, 2.391, 2.399], "mean_distance_from_In_to_its_3_nearest_Si_Å": [2.497, 2.505, 2.513, 2.522, 2.532]}, "(+1/0)_above_the_valence_band_eV": [0.786, 0.873, 0.938, 0.845, 0.734]}, "uniaxial_stress_along_[1 1 0]_unless_another_is_named": {"strain_%": [-1.0, 0.0, 1.0], "stress_GPa": [-1.76, 0.0, 1.7], "volume_change_per_unit_strain": 0.59, "band_gap_eV": [1.027, 1.136, 1.048], "rise_of_the_valence_top_beyond_its_mean_slope_meV": [74, 0, 40], "what_spin–orbit_coupling_would_add_to_that_rise_meV": [-13, 0, -5], "charge_+1": {"direction": ["[1 -1 0]", null, "[1 1 0]"], "change_in_formation_energy_meV": [108, 0, -2], "the_same_at_the_conduction_band_meV": [-1, 0, -90], "mean_distance_from_S_to_its_3_nearest_Si_Å": [2.344, 2.347, 2.355], "mean_distance_from_In_to_its_3_nearest_Si_Å": [2.506, 2.508, 2.514]}, "charge_0": {"direction": ["[1 1 0]", null, "[1 -1 0]"], "change_in_formation_energy_meV": [14, 0, -69], "mean_distance_from_S_to_its_3_nearest_Si_Å": [2.377, 2.38, 2.387], "mean_distance_from_In_to_its_3_nearest_Si_Å": [2.51, 2.513, 2.519]}, "(+1/0)_above_the_valence_band_eV": [0.845, 0.938, 0.872]}}, "run_times": ["HSE06 relaxation and search for lower states of the perfect supercell, in the DFT code (256 atoms): 30 s on one H200.", "HSE06 relaxation and search for lower states, in the DFT code, 2 runs (256 atoms): 41 to 51 s each on one H100.", "HSE06 relaxations and searches for lower states under strain of the perfect supercell, in the DFT code, 2 runs (256 atoms): 59 to 105 s each on one H100.", "HSE06 relaxations and searches for lower states under strain of the perfect supercell, in the DFT code, 2 runs (256 atoms): 61 to 65 s each on one H200.", "HSE06 relaxations and searches for lower states under strain, in the DFT code, 2 runs (256 atoms): 247 to 289 s each on one H100.", "DD-r²SCAN relaxation and search for lower states of the perfect supercell, in the DFT code (256 atoms): 47 s on one H200.", "DD-r²SCAN relaxation and search for lower states, in the DFT code, 2 runs (256 atoms): 53 to 71 s each on one H100.", "r²SCAN relaxation and search for lower states of the perfect supercell, in the DFT code (256 atoms): 158 s on 16 vCPUs (AMD EPYC).", "r²SCAN relaxation and search for lower states, in the DFT code, 2 runs (256 atoms): 220 to 717 s each on 16 vCPUs (AMD EPYC 9755)."]}